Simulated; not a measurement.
{"reaction": "RuCl4 + SiH(CH3)3 → RuHCl3 + SiCl(CH3)3", "what": "Exchange of ligands in the gas: Cl on Ru changes places with H on the Si of SiH(CH3)3.", "about": "One reaction of two uncharged molecules in the gas. The first is a precursor for atomic layer or chemical vapour deposition, a fragment of one or the product of its earlier exchanges, and the other a co-reactant, etchant, by-product or radical that it may meet. Such reactions run where doses overlap, and are only analogues of those on a surface. The reaction was listed by rule, so the same pair may react faster in another way, and its molecules may never have been made. Each is taken as a monomer, though some, such as BH3 and many of Al's, dimerise. Formulas show which atoms are joined, and no multiple bonds.", "method": {"program": "PySCF 2.15.1, in Gaussian basis sets with density fitting. Elements beyond Kr have scalar-relativistic core potentials, and lighter ones no relativity.", "search": "The learned potential OrbMol-v2 searched each molecule's shapes, conformers and spins. It sought the path from random guesses with the bonds half made, and by drawing the free molecules together, and followed each saddle down on both sides. Isomers of one complex are taken to interconvert freely.", "structures": "The lowest few forms of each molecule and the lowest path's saddles were relaxed in ωB97X-D3(BJ), in def2-TZVP with def2-SVP on C and H. So were that path's intermediates, and the reactants' complex and the deepest one where the potential binds them by over 34 kJ/mol, in one whole spin. That functional also gave the harmonic vibrations (by finite differences), the dipoles, the Mayer bond orders and the Hirshfeld charges, whose free atoms are spherical, spin-restricted Hartree–Fock ones.", "energies": "Single points on those structures in def2-TZVPD, with no counterpoise correction. ωB97M-V is the main method, and each molecule has the spin that is lowest in it. Open shells are unrestricted, and so is a singlet saddle, pair's complex or molecule with a partly filled d shell, where ωB97X-D3(BJ) finds that lower. Those states were tested for stability only in that functional, from which the others start. The d⁰ molecules of Cr, Ru and Os were tested too, unless a doubt says otherwise, but are taken as open shells only where all four functionals prefer that by 8 kJ/mol or more, since exact exchange favours it. Other singlet molecules are restricted and untested. r²SCAN has no exact exchange, and usually puts barriers too low. Spin–orbit coupling is left out, but for the levels of free O, OH and halogen atoms, which are from separate first-order PBE0 runs in our DFT code.", "CCSD(T)": "On restricted Hartree–Fock orbitals with a frozen core, in def2-TZVPP, plus MP2's change on going to def2-QZVPP. It isn't extrapolated to a complete basis. Transition metals' outer s and p shells, and the d shells of Ga to Br and In to I, are correlated in these valence bases with no counterpoise correction, which overbinds their saddles and complexes (by up to 26 kJ/mol, or 39%, in a few tests in MP2).", "thermal_terms": "Ideal gases at 1 bar, of rigid rotors with unscaled harmonic vibrations, each in one conformer. The entropy of modes under about 100 cm⁻¹ is damped by Grimme's formula. All the methods share these terms.", "rates": "Transition-state theory from the free reactants over each saddle, with Eckart's tunnelling. That is in series with their meeting, as hard spheres 5 Å across, and with the products' parting, by detailed balance with such a meeting (or for a single product, with its falling apart at kT/h). They're forward rates, in the limit of high pressure, with any complex in a steady state. An error of 10 kJ/mol changes one eightfold at 300 °C. The shared entropies' error can be tenfold too, and isn't in the spread."}, "known_errors": ["Against measurements on small molecules, ωB97M-V missed three of our five marks. Its reaction enthalpies are off by 7 kJ/mol on average (8%) in 27 cases with no transition metal, which passed, and by 20 (24%) in 14 with one, which missed. Its 16 rates of abstraction are off threefold on average, which passed. Its 12 other rates are off twentyfold, and their changes between like cases by 106%, which missed. The worst are its only two of transition metals: Ti(NMe2)4 with NH3 is ten million times too slow, for no known reason, and Fe(CO)4 with H2, which changes spin, 20,000 times too fast. Its 20 activation energies are off by 7 kJ/mol (42%), which missed. In that order CCSD(T), which lacks that Ti case, is off by 6%, 16%, elevenfold, eightfold and 21%. Four more cases have no calculated rate. Nearly all the rates are of silanes and germanes, and none is of Mo, W, Ru, Rh or Ir, nor of an exchange between centres, a silylation, an addition to an oxo or a transfer of O.", "In 47 random cases with a rate, most of them small, a separate search from other random starts gave one over ten times higher in 1 (2%), by 300,000 times, and over ten times lower in 2.", "DFT refines only the potential's lowest saddle for a stage, unless that fails. "], "molecules": {"RuCl4": {"spin": "singlet", "other_spins_over_it_kJ_mol": {"quintet": {"ωB97M-V": 25.2, "PW6B95-D3(BJ)": 20.9, "PBE0-D3(BJ)": 6.1, "r²SCAN-D4": -11.8}, "triplet": {"ωB97M-V": 33.0, "PW6B95-D3(BJ)": 28.4, "PBE0-D3(BJ)": 22.0, "r²SCAN-D4": 18.0}}, "reacting_bonds": ["Ru–Cl 2.16 Å, order 1.10"], "charges_e": ["Ru +0.51"], "dipole_D": 0.01, "symmetry_number": 12}, "SiH(CH3)3": {"spin": "singlet", "reacting_bonds": ["Si–H 1.49 Å, order 0.94"], "charges_e": ["Si +0.36"], "dipole_D": 0.64, "symmetry_number": 3}, "RuHCl3": {"spin": "singlet", "other_spins_over_it_kJ_mol": {"triplet": {"ωB97M-V": 3.0, "PW6B95-D3(BJ)": 1.9, "PBE0-D3(BJ)": -4.0, "r²SCAN-D4": -6.3}}, "reacting_bonds": ["Ru–H 1.52 Å, order 0.95"], "charges_e": ["Ru +0.44"], "dipole_D": 0.09, "symmetry_number": 3}, "SiCl(CH3)3": {"spin": "singlet", "reacting_bonds": ["Si–Cl 2.08 Å, order 1.09"], "charges_e": ["Si +0.39"], "dipole_D": 2.32, "symmetry_number": 3}}, "reaction_enthalpy_at_298_K_kJ_mol": {"ωB97M-V": -102.5, "PW6B95-D3(BJ)": -90.1, "PBE0-D3(BJ)": -94.7, "r²SCAN-D4": -86.0, "CCSD(T)": -104.4, "range": "18.4 kJ/mol, 19% of their mean size", "signs": "agree"}, "of_which_zero_point_kJ_mol": 1.1, "reaction_entropy_at_298_K_J_mol_K": 8.4, "ωB97M-V_reaction_free_energy_at_1_bar_kJ_mol": {"100 °C": -106.0, "200 °C": -107.4, "300 °C": -109.0, "400 °C": -110.6}, "paths": [{"whole_spin": "singlet", "tries": 216, "path": "The lowest found. A lower one may exist.", "stages": [{"saddle_between": "the reactants' complex and the products' complex, by descents on the potential, whose saddle is like this one", "imaginary_mode_cm-1": "198i", "enthalpy_over_the_free_reactants_at_298_K_kJ_mol": {"ωB97M-V": 24.1, "PW6B95-D3(BJ)": 25.9, "PBE0-D3(BJ)": 18.7, "r²SCAN-D4": 28.6, "range": "9.9 kJ/mol, 41% of their mean size", "signs": "agree"}, "of_which_zero_point_kJ_mol": 5.7, "entropy_at_298_K_J_mol_K": -164.0, "parting": ["Ru–Cl 2.24 Å, order 0.81", "Si–H 1.82 Å, order 0.28"], "forming": ["Ru–H 1.61 Å, order 0.59", "Si–Cl 2.44 Å, order 0.48"], "other_bonds_between_the_two": ["Ru–Si 3.07 Å, order 0.15"], "charge_on_the_first_reactants_atoms_e": -0.17, "structure_Å": "Ru 0.00 0.00 0.00; Cl -0.51 2.11 0.32; Cl -1.24 -1.50 1.11; Cl 0.61 -0.68 -2.00; Cl 1.96 -0.21 1.14; C -3.72 0.59 0.31; H -4.80 0.53 0.11; H -3.34 1.56 -0.04; H -3.57 0.54 1.40; Si -2.90 -0.83 -0.55; H -1.39 0.14 -0.80; C -3.76 -2.45 -0.19; H -3.95 -2.59 0.89; H -4.72 -2.46 -0.72; H -3.16 -3.30 -0.55; C -2.85 -0.72 -2.41; H -3.86 -0.95 -2.80; H -2.15 -1.45 -2.83; H -2.54 0.28 -2.76"}], "lowest_complexes_found": [{"what": "the reactants' complex", "enthalpy_over_the_free_reactants_at_298_K_kJ_mol": {"ωB97M-V": -45.5, "PW6B95-D3(BJ)": -47.5, "PBE0-D3(BJ)": -52.2, "r²SCAN-D4": -46.7, "range": "6.7 kJ/mol, 14% of their mean size", "signs": "agree"}, "entropy_at_298_K_J_mol_K": -152.3, "parting": ["Ru–Cl 2.19 Å, order 1.04", "Si–H 1.53 Å, order 0.54"], "forming": ["Ru–H 1.73 Å, order 0.34", "Si–Cl 3.41 Å, order 0.03"], "other_bonds_between_the_two": ["Ru–Si 3.09 Å, order 0.18"], "charge_on_the_first_reactants_atoms_e": -0.14}]}], "rates": {"°C": [100, 200, 300, 400], "log10_rate_constant_cm3_per_molecule_and_s": {"ωB97M-V": [-18.4, -17.6, -17.1, -16.7], "PW6B95-D3(BJ)": [-18.7, -17.8, -17.3, -16.8], "PBE0-D3(BJ)": [-17.7, -17.0, -16.6, -16.3], "r²SCAN-D4": [-19.1, -18.1, -17.5, -17.0], "range": [1.4, 1.1, 0.9, 0.7]}, "ωB97M-V_log10_chance_per_collision": [-8.9, -8.2, -7.7, -7.3], "ωB97M-V_limited_at_300_°C_by": "a saddle", "ωB97M-V_tunnelling_factor_at_the_highest_saddle": [1.0, 1.0, 1.0, 1.0]}, "doubts": ["Some of these results are doubtful; see the notes after them."], "notes_on_the_results": {"doubts": ["RuCl4 is lower as a quintet in r²SCAN-D4 (12 kJ/mol), but every method's values are for the singlet.", "RuHCl3 is lower as a triplet in PBE0-D3(BJ) (4 kJ/mol) and r²SCAN-D4 (6 kJ/mol), but every method's values are for the singlet."]}, "run_times": ["search over shapes, conformers and spins, with the learned potential OrbMol-v2, 4 runs (5 to 14 atoms): 17 to 31 s each on 4 vCPUs (AMD EPYC, Intel Xeon).", "ωB97X-D3(BJ) relaxations and vibrations, and single points in four functionals, in PySCF, 2 runs (5 atoms): 2,444 to 3,400 s each on 16 vCPUs (AMD EPYC).", "ωB97X-D3(BJ) relaxations and vibrations, and single points in four functionals, in PySCF (14 atoms): 213 s on 4 vCPUs (AMD EPYC).", "ωB97X-D3(BJ) relaxations and vibrations, and single points in four functionals, in PySCF (14 atoms): 279 s on 8 vCPUs (Intel Xeon).", "search for a reaction's path, with the learned potential OrbMol-v2, 2 runs (19 atoms): 480 to 1,208 s each on 16 vCPUs (AMD EPYC).", "ωB97X-D3(BJ) saddle search and vibrations, and single points in four functionals, in PySCF (19 atoms): 2,107 s on 16 vCPUs (AMD EPYC).", "ωB97X-D3(BJ) relaxation of a complex, its vibrations, and single points in four functionals, in PySCF (19 atoms): 1,569 s on 16 vCPUs (AMD EPYC).", "CCSD(T) in a triple-zeta basis, and MP2 in that and a quadruple-zeta one, in PySCF, 3 runs (5 to 14 atoms): 322 to 525 s each on 8 vCPUs (AMD EPYC, Intel Xeon).", "CCSD(T) in a triple-zeta basis, and MP2 in that and a quadruple-zeta one, in PySCF (14 atoms): 504 s on 16 vCPUs (AMD EPYC)."]}